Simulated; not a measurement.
{"material": "R-3c Al₆Ge₅(10-11) on I-42d MgSiAs₂(100)", "family": "junctions of semiconductors and insulators", "design": {"substrate": "MgSiAs2", "film": "Al6Ge5", "fit": 1}, "method": "One abrupt interface between two stoichiometric slabs in vacuum, at 0 K, with the film strained to the substrate. Indices are on the axes of each space group's standard setting. Each crystal was relaxed beforehand in r²SCAN+rVV10 in VASP. The learned potential PET-MAD ranked its faces and endings, and with D3 chose the arrangement, and but for magnetic metals and some other magnets set the film's thinning and inner displacements and each slab's far face, which DFT holds as they are. r²SCAN+rVV10 in our DFT code (PAW, 480 eV, dipole correction) relaxed up to 6 Å on each side of the interface, and the same atoms of each slab alone, for up to three pairs of endings. The values are those of the pair with the highest work of separation less the cost of its two cuts, which is the potential's less what the bare slabs gain in DFT. Band edges are those of the unstrained bulk crystals in HSE06, plus any spin–orbit shift from r²SCAN in VASP, lined up by the atoms' potentials in each slab's middle, and followed to the interface along any field there.", "check_against_measurements": {"summary": "The valence offsets were compared with published measurements on 103 pairs, whatever face was measured, and the conduction offsets on 40, many of them derived from measured gaps. They were 0.91 and 0.93 eV off (root mean square). Half of the valence offsets were within 0.38 eV, but 19 missed by over 1 eV, and the worst by 3.9 eV. Sorted afterwards, those with a face that is said to be made neutral by a partly filled plane, or with a warning of a field, did no better than predicting no change, and those with a gap of over 6 eV were about 1.2 eV off. The work and the dipole are unchecked. About a fifth of the library was added after this comparison: most of its magnets, ordered alloys and semimetals, every crystal of over 24 atoms, and those with Pr, Nd or a noble gas.", "properties": {"valence offset": {"bar": "missed, with a mean error in a change of 0.92 eV, against a bar of 0.35 and 1.76 for predicting no change", "least_change_taken_as_resolved": "0.95 eV"}, "conduction offset": {"bar": "missed, with a mean error in a change of 0.70 eV, against a bar of 0.35 and 1.42 for predicting no change", "least_change_taken_as_resolved": "0.95 eV"}}}, "warnings": ["Nothing tests how far the two crystals would react in time, or whether this interface could be grown. Other faces, endings or oxygen contents can give very different values."], "caution": "Some of these results are doubtful; see the notes after them.", "substrate": {"formula": "MgSiAs2", "space_group": "I-42d", "lattice_lengths_A": [5.901, 5.901, 10.67], "face": "(100)", "cells_in_the_ending": 1, "outer_planes_before_relaxing": "MgSi, As₃ at 1.4 Å, As at 1.7 Å, Mg₂Si₂ at 3.0 Å (the cut goes through a plane of Mg₂Si₂, and leaves it partly filled, with MgSi)", "on_the_relaxed_bare_face": "each element's outermost atom lies at a depth of 0.0 Å for Mg, 0.3 Å for As and 1.1 Å for Si", "hse06_gap_eV": 1.76, "r2scan_rvv10_gap_without_spin_orbit_coupling_eV": 1.47, "spin_orbit_coupling_included": true, "bare_ionisation_energy_eV": 5.43, "bare_electron_affinity_eV": 3.68}, "film": {"formula": "Al6Ge5", "space_group": "R-3c", "lattice_lengths_A": [11.421, 11.421, 11.629], "face": "(10-11)", "cells_in_the_ending": 1, "outer_planes_before_relaxing": "Al, AlGe at 0.8 Å, AlGe at 1.3 Å, Ge at 2.0 Å (the cut goes through a plane of Al₂, and leaves it partly filled, with Al)", "on_the_relaxed_bare_face": "each element's outermost atom lies at a depth of 0.0 Å for Ge and 0.4 Å for Al", "note": "The lattice lengths are the unstrained crystal's, and the bare levels the strained film's.", "hse06_gap_eV": 0.81, "r2scan_rvv10_gap_without_spin_orbit_coupling_eV": 0.7, "spin_orbit_coupling_included": true, "bare_ionisation_energy_eV": 4.95, "bare_electron_affinity_eV": 4.14}, "fit": "2 cells of Al₆Ge₅(10-11) on 2 of MgSiAs₂(100), with [10-1-2] along [001], in 125.9 Å² and 260 atoms; the film is strained by +4.8% and +3.3% in the plane and −3.9% along its normal", "values": {"valence_offset_eV": 0.7, "conduction_offset_eV": -0.25, "work_of_separation_J_per_m2": 1.38, "shortest_distance_across_A": 2.33, "interface_dipole_eV": 0.21, "alignment": "straddling (type I), with the lower conduction edge in Al₆Ge₅ and the higher valence edge in Al₆Ge₅"}, "standard_errors": {}, "definitions": {"valence_offset_eV": "The film's valence edge less the substrate's.", "conduction_offset_eV": "The film's conduction edge less the substrate's.", "work_of_separation_J_per_m2": "The energy to part the interface into two relaxed slabs, with the film still strained.", "shortest_distance_across_A": "The shortest distance between an atom of the substrate and one of the film.", "interface_dipole_eV": "How far joining raises the film's levels against the substrate's, from where a common vacuum level puts them."}, "search": ["the learned potential PET-MAD, with D3's dispersion, relaxed 64 placings of 2 pairs of endings, and has a work of separation of 1.50 J/m² for this one", "MgSiAs₂ ends, before relaxing and in one cell of its face, in MgSi, As₃ at 1.4 Å, As at 1.7 Å, Mg₂Si₂ at 3.0 Å (the cut goes through a plane of Mg₂Si₂, and leaves it partly filled, with MgSi)", "Al₆Ge₅ ends, before relaxing and in one cell of its face, in Al, AlGe at 0.8 Å, AlGe at 1.3 Å, Ge at 2.0 Å (the cut goes through a plane of Al₂, and leaves it partly filled, with Al)"], "other_endings": ["in the same DFT with MgSiAs₂ ending in As₂, Mg₂Si₂ at 1.5 Å, As₃ at 2.9 Å (the cut goes through a plane of As₄, and leaves it partly filled, with As₂), which ranks 0.15 J/m² behind: valence offset +0.80 eV, conduction offset −0.15 eV, dipole +0.05 eV and work of separation 1.13 J/m², with a bare ionisation energy of 5.70 eV for MgSiAs₂ and Ge–As nearest across (its joined cell's furthest atom, of Al, moved 2.92 Å; less sure, for states deep in a bare slab's gap, a rearranged joined cell, a rearranged bare slab and the start of a reaction or of mixing)"], "bonding": "shortest distance across 2.33 Å (Ge–Si, the film's atom first); contacts within 1.17 times their covalent radii and 0.7 Å of both atoms' shortest: Ge–Si 2.4 per nm² at 2.33–2.51 Å, Al–As 5.6 per nm² at 2.46–2.58 Å, Al–Si 1.6 per nm² at 2.52–2.60 Å, Ge–As 0.8 per nm² at 2.54 Å, Ge–Mg 1.6 per nm² at 2.76–2.78 Å, Al–Mg 2.4 per nm² at 3.00–3.01 Å", "structure": {"cell_A": [[0.0, 10.67, 0.0], [-11.802, 0.0, 0.0], [0.0, 0.0, 60.48]], "symbols": "Mg Si As As As As Mg Mg Si Si As As As As Mg Mg Si Si As As As As Mg Mg Si Si As As As As Mg Mg Si Si As As As As Mg Mg Si Si As As As As Mg Mg Si Si As As As As Mg Mg Si Si As As As As Mg Si Mg Si As As As As Mg Mg Si Si As As As As Mg Mg Si Si As As As As Mg Mg Si Si As As As As Mg Mg Si Si As As As As Mg Mg Si Si As As As As Mg Mg Si Si As As As As Mg Mg Si Si As As As As Mg Si Al Al Ge Ge Al Ge Al Ge Ge Al Al Al Al Ge Ge Al Ge Al Ge Ge Al Al Al Al Ge Ge Al Ge Al Ge Ge Al Al Al Al Ge Ge Al Ge Al Ge Ge Al Al Al Al Ge Ge Al Ge Al Ge Ge Al Al Al Al Ge Ge Al Ge Al Ge Ge Al Al Al Al Ge Ge Al Ge Al Ge Ge Al Al Al Al Ge Ge Al Ge Al Ge Ge Al Al Al Al Ge Ge Al Ge Al Ge Ge Al Al Al Al Ge Ge Al Ge Al Ge Ge Al Al Al Al Ge Ge Al Ge Al Ge Ge Al Al Al Al Ge Ge Al Ge Al Ge Ge Al Al", "substrate_atoms": 128, "positions_from_the_learned_potential_A": [[-5.49, 10.38, 9.35], [-6.63, 6.38, 7.75], [-0.79, 4.64, 9.24], [-4.94, 6.45, 9.46], [-3.84, 1.56, 9.23], [-1.71, 9.03, 9.53], [-2.89, 5.28, 10.78], [-5.72, 2.61, 10.78], [-2.95, 0.05, 10.78], [-6.03, 7.96, 10.97], [-4.45, 9.34, 12.09], [-1.65, 1.35, 12.31], [-1.34, 6.62, 12.42], [-4.41, 4.01, 12.54], [-5.9, 0.0, 13.82], [-2.95, 8.0, 13.82], [-5.9, 5.33, 13.82], [-2.95, 2.67, 13.82], [-1.48, 4.0, 15.08], [-4.64, 6.67, 15.29], [-4.21, 1.33, 15.29], [-1.48, 9.34, 15.5], [-2.95, 5.33, 16.77], [-5.9, 2.67, 16.77], [-2.95, 0.0, 16.77], [-5.9, 8.0, 16.77], [-4.43, 9.34, 18.03], [-1.69, 1.33, 18.24], [-1.26, 6.67, 18.24], [-4.43, 4.0, 18.45], [-5.9, 0.0, 19.72], [-2.95, 8.0, 19.72], [-5.9, 5.33, 19.72], [-2.95, 2.67, 19.72], [-1.48, 4.0, 20.98], [-4.64, 6.67, 21.19], [-4.21, 1.33, 21.19], [-1.48, 9.34, 21.4], [-2.95, 5.33, 22.67], [-5.9, 2.67, 22.67], [-2.95, 0.0, 22.67], [-5.9, 8.0, 22.67], [-4.43, 9.34, 23.93], [-1.69, 1.33, 24.14], [-1.26, 6.67, 24.14], [-4.43, 4.0, 24.35], [-5.9, 0.0, 25.62], [-2.95, 8.0, 25.62], [-5.9, 5.33, 25.62], [-2.95, 2.67, 25.62], [-1.49, 4.02, 26.94], [-4.64, 6.64, 27.14], [-4.2, 1.33, 27.05], [-1.47, 9.3, 27.24], [-2.92, 5.43, 28.69], [-5.73, 2.76, 28.52], [-2.99, 10.57, 28.43], [-5.9, 7.94, 28.63], [-4.39, 9.33, 29.85], [-1.7, 1.07, 30.02], [-1.3, 6.83, 30.23], [-4.41, 4.05, 30.35], [-2.37, 8.8, 31.59], [-3.13, 2.38, 31.34], [-11.39, 10.38, 9.35], [-0.72, 6.38, 7.75], [-6.69, 4.64, 9.24], [-10.84, 6.45, 9.46], [-9.75, 1.56, 9.23], [-7.61, 9.03, 9.53], [-8.8, 5.28, 10.78], [-11.62, 2.61, 10.78], [-8.85, 0.05, 10.78], [-0.13, 7.96, 10.97], [-10.35, 9.34, 12.09], [-7.55, 1.35, 12.31], [-7.24, 6.62, 12.42], [-10.31, 4.01, 12.54], [0.0, 0.0, 13.82], [-8.85, 8.0, 13.82], [0.0, 5.33, 13.82], [-8.85, 2.67, 13.82], [-7.38, 4.0, 15.08], [-10.54, 6.67, 15.29], [-10.11, 1.33, 15.29], [-7.38, 9.34, 15.5], [-8.85, 5.33, 16.77], [0.0, 2.67, 16.77], [-8.85, 0.0, 16.77], [0.0, 8.0, 16.77], [-10.33, 9.34, 18.03], [-7.59, 1.33, 18.24], [-7.16, 6.67, 18.24], [-10.33, 4.0, 18.45], [0.0, 0.0, 19.72], [-8.85, 8.0, 19.72], [0.0, 5.33, 19.72], [-8.85, 2.67, 19.72], [-7.38, 4.0, 20.98], [-10.54, 6.67, 21.19], [-10.11, 1.33, 21.19], [-7.38, 9.34, 21.4], [-8.85, 5.33, 22.67], [0.0, 2.67, 22.67], [-8.85, 0.0, 22.67], [0.0, 8.0, 22.67], [-10.33, 9.34, 23.93], [-7.59, 1.33, 24.14], [-7.16, 6.67, 24.14], [-10.33, 4.0, 24.35], [0.0, 0.0, 25.62], [-8.85, 8.0, 25.62], [0.0, 5.33, 25.62], [-8.85, 2.67, 25.62], [-7.33, 3.99, 26.88], [-10.62, 6.81, 27.07], [-10.11, 1.3, 27.1], [-7.37, 9.23, 27.33], [-8.75, 5.55, 28.32], [-11.76, 2.67, 28.59], [-8.86, 10.57, 28.54], [-0.06, 8.07, 28.65], [-10.42, 9.45, 30.0], [-7.42, 1.25, 29.77], [-7.08, 6.69, 30.33], [-10.16, 4.25, 29.96], [-9.69, 7.04, 30.86], [-8.39, 3.01, 30.98], [-0.57, 1.95, 52.21], [-3.97, 0.42, 52.23], [-10.36, 3.3, 52.73], [-2.88, 2.91, 52.4], [-2.65, 7.62, 51.35], [-7.18, 4.76, 51.6], [-2.47, 1.39, 50.34], [-2.93, 5.12, 50.81], [-5.05, 0.97, 49.95], [-10.74, 3.66, 50.2], [-5.3, 5.53, 49.9], [-6.49, 3.06, 49.58], [-1.12, 4.82, 49.05], [-0.68, 2.18, 48.78], [-2.96, 8.21, 48.6], [-3.45, 1.75, 47.92], [-4.74, 3.88, 47.75], [-3.49, 6.11, 47.25], [-2.97, 10.2, 46.96], [-0.96, 5.54, 46.61], [-1.15, 2.85, 46.43], [-6.51, 4.85, 46.05], [-5.42, 2.24, 45.83], [-10.79, 4.22, 45.45], [-5.08, 6.88, 45.26], [-3.07, 2.21, 44.92], [-2.55, 6.31, 44.63], [-7.19, 3.2, 44.13], [-2.55, 0.1, 43.62], [-3.07, 4.18, 43.35], [-10.98, 4.85, 42.99], [-10.78, 2.17, 42.81], [-5.42, 4.15, 42.42], [-6.51, 1.55, 42.21], [-1.16, 3.54, 41.83], [-0.96, 0.85, 41.65], [-2.97, 6.85, 41.3], [-3.49, 0.26, 41.01], [-4.74, 2.5, 40.51], [-3.49, 4.73, 40.01], [-2.97, 8.82, 39.72], [-0.96, 4.16, 39.37], [-1.15, 1.47, 39.19], [-6.51, 3.46, 38.81], [-5.42, 0.85, 38.59], [-10.79, 2.84, 38.2], [-5.08, 5.49, 38.02], [-3.07, 0.83, 37.67], [-2.55, 4.92, 37.39], [-1.23, 7.12, 36.84], [-2.75, 9.16, 36.81], [-3.2, 2.79, 36.13], [-11.17, 3.41, 35.81], [-4.89, 5.15, 35.58], [-5.59, 2.61, 34.93], [-0.69, 5.47, 34.82], [-1.22, 1.94, 34.72], [-6.95, 4.68, 34.08], [-3.09, 5.87, 34.04], [-3.32, 10.03, 34.15], [-4.64, 1.14, 32.97], [-3.31, 3.46, 33.61], [-4.43, 7.84, 33.27], [-1.0, 3.03, 32.47], [-11.7, 0.55, 31.78], [-0.03, 5.16, 31.57], [-6.47, 7.28, 52.21], [-9.87, 5.75, 52.23], [-4.45, 8.64, 52.73], [-8.78, 8.25, 52.4], [-8.55, 2.29, 51.35], [-1.28, 10.09, 51.6], [-8.37, 6.72, 50.34], [-8.83, 10.46, 50.81], [-10.95, 6.31, 49.95], [-4.84, 9.0, 50.2], [-11.2, 0.19, 49.9], [-0.59, 8.39, 49.58], [-7.02, 10.15, 49.05], [-6.58, 7.52, 48.78], [-8.86, 2.88, 48.6], [-9.35, 7.08, 47.92], [-10.64, 9.22, 47.75], [-9.39, 0.78, 47.25], [-8.87, 4.86, 46.96], [-6.86, 0.2, 46.61], [-7.05, 8.18, 46.43], [-0.61, 10.18, 46.05], [-11.33, 7.57, 45.83], [-4.88, 9.56, 45.45], [-10.98, 1.54, 45.26], [-8.97, 7.54, 44.92], [-8.45, 0.97, 44.63], [-1.29, 8.54, 44.13], [-8.45, 5.43, 43.62], [-8.97, 9.52, 43.35], [-5.08, 10.19, 42.99], [-4.88, 7.51, 42.81], [-11.32, 9.49, 42.42], [-0.61, 6.89, 42.21], [-7.06, 8.87, 41.83], [-6.86, 6.19, 41.65], [-8.87, 1.52, 41.3], [-9.39, 5.6, 41.01], [-10.64, 7.83, 40.51], [-9.39, 10.07, 40.01], [-8.87, 3.48, 39.72], [-6.86, 9.49, 39.37], [-7.05, 6.8, 39.19], [-0.61, 8.8, 38.81], [-11.33, 6.19, 38.59], [-4.88, 8.18, 38.2], [-10.98, 0.16, 38.02], [-8.97, 6.16, 37.67], [-8.45, 10.26, 37.39], [-7.16, 1.79, 36.87], [-8.63, 3.88, 36.66], [-8.96, 8.12, 36.12], [-5.16, 8.86, 35.65], [-10.82, 0.64, 35.57], [-11.37, 8.09, 35.13], [-6.63, 0.14, 34.94], [-6.87, 7.18, 34.7], [-0.78, 10.04, 33.92], [-8.92, 0.18, 34.0], [-9.48, 4.12, 34.02], [-10.53, 6.32, 33.34], [-9.03, 8.41, 33.53], [-9.75, 2.02, 32.61], [-6.82, 8.32, 32.22], [-6.49, 4.53, 31.57], [-6.04, 10.56, 31.28]], "relaxed_positions_A": [[-5.49, 10.38, 9.35], [-6.63, 6.38, 7.75], [-0.79, 4.64, 9.24], [-4.94, 6.45, 9.46], [-3.84, 1.56, 9.23], [-1.71, 9.03, 9.53], [-2.89, 5.28, 10.78], [-5.72, 2.61, 10.78], [-2.95, 0.05, 10.78], [-6.03, 7.96, 10.97], [-4.45, 9.34, 12.09], [-1.65, 1.35, 12.31], [-1.34, 6.62, 12.42], [-4.41, 4.01, 12.54], [-5.9, 0.0, 13.82], [-2.95, 8.0, 13.82], [-5.9, 5.33, 13.82], [-2.95, 2.67, 13.82], [-1.48, 4.0, 15.08], [-4.64, 6.67, 15.29], [-4.21, 1.33, 15.29], [-1.48, 9.34, 15.5], [-2.95, 5.33, 16.77], [-5.9, 2.67, 16.77], [-2.95, 0.0, 16.77], [-5.9, 8.0, 16.77], [-4.43, 9.34, 18.03], [-1.69, 1.33, 18.24], [-1.26, 6.67, 18.24], [-4.43, 4.0, 18.45], [-5.9, 0.0, 19.72], [-2.95, 8.0, 19.72], [-5.9, 5.33, 19.72], [-2.95, 2.67, 19.72], [-1.48, 4.0, 20.98], [-4.64, 6.67, 21.19], [-4.21, 1.33, 21.19], [-1.48, 9.34, 21.4], [-2.95, 5.33, 22.67], [-5.9, 2.67, 22.67], [-2.95, 0.0, 22.67], [-5.9, 8.0, 22.67], [-4.43, 9.34, 23.93], [-1.69, 1.33, 24.14], [-1.26, 6.67, 24.14], [-4.43, 4.0, 24.35], [-5.9, 0.0, 25.62], [-2.95, 8.0, 25.62], [-5.9, 5.33, 25.62], [-2.95, 2.67, 25.62], [-1.48, 4.01, 26.92], [-4.63, 6.63, 27.14], [-4.19, 1.31, 27.05], [-1.46, 9.26, 27.22], [-2.92, 5.4, 28.68], [-5.69, 2.77, 28.52], [-2.92, 10.58, 28.44], [-5.85, 7.95, 28.66], [-4.35, 9.35, 29.89], [-1.59, 1.15, 29.92], [-1.3, 6.81, 30.17], [-4.4, 4.07, 30.37], [-2.45, 8.57, 31.7], [-3.13, 2.32, 31.25], [-11.39, 10.38, 9.35], [-0.72, 6.38, 7.75], [-6.69, 4.64, 9.24], [-10.84, 6.45, 9.46], [-9.75, 1.56, 9.23], [-7.61, 9.03, 9.53], [-8.8, 5.28, 10.78], [-11.62, 2.61, 10.78], [-8.85, 0.05, 10.78], [-0.13, 7.96, 10.97], [-10.35, 9.34, 12.09], [-7.55, 1.35, 12.31], [-7.24, 6.62, 12.42], [-10.31, 4.01, 12.54], [0.0, 0.0, 13.82], [-8.85, 8.0, 13.82], [0.0, 5.33, 13.82], [-8.85, 2.67, 13.82], [-7.38, 4.0, 15.08], [-10.54, 6.67, 15.29], [-10.11, 1.33, 15.29], [-7.38, 9.34, 15.5], [-8.85, 5.33, 16.77], [0.0, 2.67, 16.77], [-8.85, 0.0, 16.77], [0.0, 8.0, 16.77], [-10.33, 9.34, 18.03], [-7.59, 1.33, 18.24], [-7.16, 6.67, 18.24], [-10.33, 4.0, 18.45], [0.0, 0.0, 19.72], [-8.85, 8.0, 19.72], [0.0, 5.33, 19.72], [-8.85, 2.67, 19.72], [-7.38, 4.0, 20.98], [-10.54, 6.67, 21.19], [-10.11, 1.33, 21.19], [-7.38, 9.34, 21.4], [-8.85, 5.33, 22.67], [0.0, 2.67, 22.67], [-8.85, 0.0, 22.67], [0.0, 8.0, 22.67], [-10.33, 9.34, 23.93], [-7.59, 1.33, 24.14], [-7.16, 6.67, 24.14], [-10.33, 4.0, 24.35], [0.0, 0.0, 25.62], [-8.85, 8.0, 25.62], [0.0, 5.33, 25.62], [-8.85, 2.67, 25.62], [-7.33, 4.0, 26.88], [-10.6, 6.78, 27.07], [-10.08, 1.28, 27.09], [-7.33, 9.2, 27.33], [-8.68, 5.62, 28.35], [-11.67, 2.73, 28.57], [-8.85, 10.54, 28.54], [-0.03, 8.07, 28.63], [-10.43, 9.45, 29.97], [-7.4, 1.26, 29.72], [-7.01, 6.71, 30.38], [-10.1, 4.28, 29.99], [-9.61, 7.11, 30.92], [-8.37, 2.98, 31.01], [-0.63, 2.02, 52.3], [-4.03, 0.49, 52.32], [-10.42, 3.37, 52.82], [-2.94, 2.98, 52.49], [-2.71, 7.69, 51.44], [-7.25, 4.83, 51.69], [-2.53, 1.46, 50.43], [-2.99, 5.19, 50.9], [-5.11, 1.04, 50.04], [-10.8, 3.73, 50.29], [-5.36, 5.6, 49.99], [-6.56, 3.13, 49.67], [-1.18, 4.88, 49.14], [-0.74, 2.25, 48.87], [-3.02, 8.28, 48.69], [-3.51, 1.81, 48.01], [-4.8, 3.95, 47.84], [-3.55, 6.18, 47.34], [-3.03, 10.27, 47.05], [-1.02, 5.61, 46.7], [-1.21, 2.92, 46.52], [-6.57, 4.92, 46.14], [-5.49, 2.3, 45.92], [-10.85, 4.29, 45.54], [-5.14, 6.94, 45.35], [-3.13, 2.28, 45.01], [-2.62, 6.37, 44.72], [-7.25, 3.27, 44.22], [-2.61, 0.16, 43.71], [-3.13, 4.25, 43.44], [-11.05, 4.92, 43.08], [-10.84, 2.24, 42.9], [-5.48, 4.22, 42.51], [-6.57, 1.62, 42.3], [-1.22, 3.6, 41.92], [-1.02, 0.92, 41.74], [-3.03, 6.92, 41.39], [-3.55, 0.33, 41.1], [-4.8, 2.57, 40.6], [-3.55, 4.8, 40.1], [-3.03, 8.88, 39.81], [-1.02, 4.22, 39.46], [-1.21, 1.53, 39.28], [-6.57, 3.53, 38.9], [-5.49, 0.92, 38.68], [-10.85, 2.91, 38.29], [-5.14, 5.56, 38.11], [-3.13, 0.89, 37.76], [-2.62, 4.99, 37.48], [-1.3, 7.18, 36.93], [-2.77, 9.28, 36.78], [-3.23, 2.87, 36.19], [-11.15, 3.48, 35.9], [-4.84, 5.22, 35.65], [-5.59, 2.64, 34.95], [-0.73, 5.5, 34.94], [-1.26, 2.08, 34.71], [-6.97, 4.75, 34.18], [-3.07, 5.97, 34.06], [-3.41, 10.06, 34.11], [-4.66, 1.23, 32.93], [-3.43, 3.6, 33.5], [-4.58, 7.84, 33.32], [-1.15, 3.14, 32.46], [-11.85, 0.83, 31.97], [-0.02, 5.18, 31.53], [-6.53, 7.35, 52.3], [-9.93, 5.82, 52.32], [-4.52, 8.71, 52.82], [-8.84, 8.32, 52.49], [-8.61, 2.35, 51.44], [-1.34, 10.16, 51.69], [-8.43, 6.79, 50.43], [-8.89, 10.53, 50.9], [-11.01, 6.38, 50.04], [-4.9, 9.06, 50.29], [-11.26, 0.26, 49.99], [-0.65, 8.46, 49.67], [-7.09, 10.22, 49.14], [-6.64, 7.58, 48.87], [-8.92, 2.95, 48.69], [-9.41, 7.15, 48.01], [-10.71, 9.28, 47.84], [-9.45, 0.85, 47.34], [-8.93, 4.93, 47.05], [-6.92, 0.27, 46.7], [-7.11, 8.25, 46.52], [-0.67, 10.25, 46.14], [-11.39, 7.64, 45.92], [-4.95, 9.63, 45.54], [-11.04, 1.61, 45.35], [-9.03, 7.61, 45.01], [-8.52, 1.04, 44.72], [-1.35, 8.6, 44.22], [-8.51, 5.5, 43.71], [-9.03, 9.58, 43.44], [-5.14, 10.26, 43.08], [-4.94, 7.57, 42.9], [-11.38, 9.56, 42.51], [-0.67, 6.95, 42.3], [-7.12, 8.94, 41.92], [-6.92, 6.25, 41.74], [-8.93, 1.58, 41.39], [-9.45, 5.66, 41.1], [-10.71, 7.9, 40.6], [-9.45, 10.13, 40.1], [-8.93, 3.55, 39.81], [-6.92, 9.56, 39.46], [-7.11, 6.87, 39.28], [-0.67, 8.87, 38.9], [-11.39, 6.25, 38.68], [-4.95, 8.24, 38.29], [-11.04, 0.22, 38.11], [-9.03, 6.23, 37.76], [-8.52, 10.32, 37.48], [-7.29, 1.87, 37.04], [-8.59, 4.02, 36.56], [-9.01, 8.18, 36.19], [-5.2, 8.94, 35.74], [-10.87, 0.78, 35.68], [-11.44, 8.14, 35.22], [-6.62, 0.27, 35.09], [-6.94, 7.29, 34.69], [-0.85, 10.14, 34.05], [-8.94, 0.24, 34.17], [-9.56, 4.16, 33.99], [-10.62, 6.38, 33.38], [-9.2, 8.51, 33.55], [-9.69, 2.0, 32.66], [-7.05, 8.44, 32.23], [-6.47, 4.52, 31.62], [-6.05, 10.59, 31.29]], "largest_force_eV_per_A": 0.072}, "notes_on_the_results": {"known_limit": "Our DFT code often warns that a k-mesh, which is shifted off Γ, lacks the crystal's symmetry. For 107 bulk crystals with that warning, the HSE06 gaps were within 0.1 eV of VASP's. Its effect on the slabs is untested. ", "warnings": ["MgSiAs₂'s bare levels, and so the dipole, are those of its partly filled plane, and may be far from a real surface's. So may the line-up, where the crystals hardly bond.", "Alone, the slab of Al₆Ge₅ has states deep in its gap, as a face that isn't fully reconstructed does. Its bare levels, the dipole and the work may therefore be far from a real surface's, and so may the line-up where the crystals hardly bond.", "The joined cell has next to no gap in r²SCAN, so the offsets depend on how the states there are filled.", "The joined cell has rearranged, moving an atom of Mg in MgSiAs₂ by 1.3 Å and an atom of Ge in Al₆Ge₅ by 1.8 Å, and another search could end elsewhere.", "The crystals have begun to react or mix, and the values include that. These atoms have lost at least half of their shortest bonds to their own crystal, and are bonded to the other: 1 Al of Al₆Ge₅ (from Ge to As).", "Alone, the slab of MgSiAs₂ has rearranged, moving an atom of Si by 2.0 Å. Its bare levels are that slab's, and the work is measured against it.", "Alone, the slab of Al₆Ge₅ has rearranged, moving an atom of Al by 2.2 Å. Its bare levels are that slab's, and the work is measured against it."]}, "run_times": ["structure search with the learned potential PET-MAD and D3 (260 atoms): 1,230 s on 16 vCPUs (AMD EPYC).", "r²SCAN+rVV10 potentials and edges of a bulk crystal in our DFT code, 2 runs (8 to 22 atoms): 7 to 14 s each on 16 vCPUs (AMD EPYC, Intel Xeon).", "HSE06 band edges of a bulk crystal in our DFT code (8 atoms): 16 s on 16 vCPUs (AMD EPYC).", "HSE06 band edges of a bulk crystal in our DFT code (22 atoms): 8 s on 60 vCPUs (AMD EPYC).", "r²SCAN+rVV10 relaxation of a slab in our DFT code, 5 runs (128 to 260 atoms): 159 to 1,974 s each on 16 vCPUs (AMD EPYC, Intel Xeon).", "r²SCAN+rVV10 single point of a slab in our DFT code, 5 runs (128 to 260 atoms): 53 to 473 s each on 16 vCPUs (AMD EPYC)."]}